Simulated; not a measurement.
{"series": "Selective deposition: each precursor on a layer of SiMe₃(NMe₂) [(dimethylamino)trimethylsilane] on hydroxylated rutile SnO₂(110), with 4.7 terminal OH and 4.7 bridging OH per nm²", "what_changes": "the precursor", "about": "These values are gathered from the members' own records, and the series may have further members that aren't given here. A pair of members is compared in the methods that have both. The methods disagree on it if two put it in opposite orders, each by more than any stated margin, and it's otherwise too close to tell if one is within that margin. Signs are counted likewise. A percentage is null where the mean size is within the margin. Agreement between methods doesn't show that they're right.", "quantities": [{"quantity": "the whole precursor's adsorption energy on the full layer, in eV", "methods_and_checks": ["Plane-wave PAW DFT on slabs in the DFT code. Learned potentials proposed the structures, r²SCAN+rVV10 converged them, and any other method is a single point on those. Energies have no zero-point terms. Each member has the fastest of its searched reactions, by transition-state theory at 250 °C and 10 Pa, so the sort can change along the series. A product can fall back until its by-product leaves, or until a further step uses it up, which is assumed to take a second. An H atom that splits off an arriving molecule on a metal is assumed not to return. The layer is one packing in a small periodic cell, on an ideal slab, and a missing molecule repeats in every cell. A real layer has a range of gaps, and boundaries and dirt, and can spread aside to make room. A co-reactant can also change it, as by hydrolysing a silane's remaining ligands. So these numbers don't say whether a real film grows. No barrier in a layer has been checked against a measurement. Forty cases on layers were searched again, from another seed and with twice the effort. In r²SCAN+rVV10, 76 bound states moved by 0.06 eV on average (5% of the binding), and three were lower by 0.2 to 0.9 eV. 126 reactions' tops moved by 0.15 eV (13% of their mean distance from the gas's level): 12 were lower by 0.2 to 1.3 eV, and 14 higher by 0.2 to 1.0. So the fastest rate at 250 °C moved over a hundredfold on 17 of 75 faces. Both searches share their potentials and their rules for sites, and can miss the same path. These are calculated steps on ideal slabs, and no forecast of whether or where a film grows, even where the methods agree. A rule that we built on such steps called 22 of 50 published cases of selective deposition rightly (44%), where always saying “no selectivity” gets 25."], "members": [{"member": "HfCl₄ [hafnium tetrachloride]", "r²SCAN+rVV10": -0.31, "rev-vdW-DF2": -0.25, "optB88-vdW": -0.39, "HSE06-D3(BJ)": -0.42}, {"member": "MoCl₅ [molybdenum pentachloride]", "r²SCAN+rVV10": -0.4, "rev-vdW-DF2": -0.34, "optB88-vdW": -0.5, "HSE06-D3(BJ)": -0.52}, {"member": "MoO₂Cl₂ [dichlorodioxomolybdenum]", "r²SCAN+rVV10": -0.38, "rev-vdW-DF2": -0.21, "optB88-vdW": -0.41, "HSE06-D3(BJ)": -0.47}]}, {"quantity": "the energy of the fastest reaction's top on the full layer, from the reactants, in eV"}, {"quantity": "the whole precursor's adsorption energy on the layer with one molecule missing, in eV", "methods_and_checks": ["Plane-wave PAW DFT on slabs in the DFT code. Learned potentials proposed the structures, r²SCAN+rVV10 converged them, and any other method is a single point on those. Energies have no zero-point terms. Each member has the fastest of its searched reactions, by transition-state theory at 250 °C and 10 Pa, so the sort can change along the series. A product can fall back until its by-product leaves, or until a further step uses it up, which is assumed to take a second. An H atom that splits off an arriving molecule on a metal is assumed not to return. The layer is one packing in a small periodic cell, on an ideal slab, and a missing molecule repeats in every cell. A real layer has a range of gaps, and boundaries and dirt, and can spread aside to make room. A co-reactant can also change it, as by hydrolysing a silane's remaining ligands. So these numbers don't say whether a real film grows. No barrier in a layer has been checked against a measurement. Forty cases on layers were searched again, from another seed and with twice the effort. In r²SCAN+rVV10, 76 bound states moved by 0.06 eV on average (5% of the binding), and three were lower by 0.2 to 0.9 eV. 126 reactions' tops moved by 0.15 eV (13% of their mean distance from the gas's level): 12 were lower by 0.2 to 1.3 eV, and 14 higher by 0.2 to 1.0. So the fastest rate at 250 °C moved over a hundredfold on 17 of 75 faces. Both searches share their potentials and their rules for sites, and can miss the same path. These are calculated steps on ideal slabs, and no forecast of whether or where a film grows, even where the methods agree. A rule that we built on such steps called 22 of 50 published cases of selective deposition rightly (44%), where always saying “no selectivity” gets 25."], "members": [{"member": "HfCl₄ [hafnium tetrachloride]", "r²SCAN+rVV10": -1.86, "rev-vdW-DF2": -1.37, "optB88-vdW": -1.69, "HSE06-D3(BJ)": -2.07}, {"member": "MoCl₅ [molybdenum pentachloride]", "r²SCAN+rVV10": -1.43, "optB88-vdW": -1.45, "HSE06-D3(BJ)": -1.59}, {"member": "MoO₂Cl₂ [dichlorodioxomolybdenum]", "r²SCAN+rVV10": -0.99, "rev-vdW-DF2": -0.58, "optB88-vdW": -0.84}]}, {"quantity": "the energy of the fastest reaction's top on the layer with one molecule missing, from the reactants, in eV"}]}